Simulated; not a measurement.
{"material": "I-4 Cu₂ZnGeTe₄(001) on I4/mmm Sr₃Ti₂O₇(001)", "family": "junctions of semiconductors and insulators", "design": {"substrate": "Sr3Ti2O7", "film": "Cu2ZnGeTe4", "fit": 1}, "method": "One abrupt interface between two stoichiometric slabs in vacuum, at 0 K, with the film strained to the substrate. Indices are on the axes of each space group's standard setting. Each crystal was relaxed beforehand in r²SCAN+rVV10 in VASP. The learned potential PET-MAD ranked its faces and endings, and with D3 chose the arrangement, and but for magnetic metals and some other magnets set the film's thinning and inner displacements and each slab's far face, which DFT holds as they are. r²SCAN+rVV10 in our DFT code (PAW, 480 eV, dipole correction) relaxed up to 6 Å on each side of the interface, and the same atoms of each slab alone, for up to three pairs of endings. The values are those of the pair with the highest work of separation less the cost of its two cuts, which is the potential's less what the bare slabs gain in DFT. That pair's bare film is then compared, by its shape, with a table, made once beforehand, of the substrates that this library's calculations relaxed for the same cut of its face. Here the most like of them lies clearly above the lowest in a cell that tiles this one, of those with no more paired anions. So the film is also started from that lowest slab, strained to fit, and relaxed and run in the same way as the search's. It ends 0.05 J/m² lower, so the work of separation, the film's bare levels and the dipole are that film's. The field that carries the film's band edges to the interface in the joined cell is still fitted with the search's own film. Band edges are those of the unstrained bulk crystals in HSE06, plus any spin–orbit shift, lined up by the atoms' potentials in each slab's middle, and followed to the interface along any field there. The spin–orbit shifts of Cu₂ZnGeTe₄ are HSE06's own, on that build. They're how far the whole zone's edges move, against the mean potential, when the coupling is turned on. The spin–orbit shifts of Sr₃Ti₂O₇ are from r²SCAN in VASP.", "check_against_measurements": {"summary": "The valence offsets were compared with published measurements on 103 pairs, whatever face was measured, and the conduction offsets on 40, many of them derived from measured gaps. They were 0.91 and 0.93 eV off (root mean square). Half of the valence offsets were within 0.38 eV, but 19 missed by over 1 eV, and the worst by 3.9 eV. Sorted afterwards, those with a face that is said to be made neutral by a partly filled plane, or with a warning of a field, did no better than predicting no change, and those with a gap of over 6 eV were about 1.2 eV off. The work and the dipole are unchecked. About a fifth of the library was added after this comparison: most of its magnets, ordered alloys and semimetals, every crystal of over 24 atoms, and those with Pr, Nd or a noble gas.", "properties": {"valence offset": {"bar": "missed, with a mean error in a change of 0.92 eV, against a bar of 0.35 and 1.76 for predicting no change", "least_change_taken_as_resolved": "0.95 eV"}, "conduction offset": {"bar": "missed, with a mean error in a change of 0.70 eV, against a bar of 0.35 and 1.42 for predicting no change", "least_change_taken_as_resolved": "0.95 eV"}}}, "known_limit": "Our DFT code often warns that a k-mesh, which is shifted off Γ, lacks the crystal's symmetry. For 107 bulk crystals with that warning, the HSE06 gaps were within 0.1 eV of VASP's. Its effect on the slabs is untested.", "warnings": ["Nothing tests how far the two crystals would react in time, or whether this interface could be grown. Other faces, endings or oxygen contents can give very different values."], "caution": "Some of these results are doubtful; see the notes after them.", "substrate": {"formula": "Sr3Ti2O7", "space_group": "I4/mmm", "lattice_lengths_A": [3.896, 3.896, 20.329], "face": "(001)", "cells_in_the_ending": 1, "outer_planes_before_relaxing": "SrO, TiO₂ at 2.0 Å", "on_the_relaxed_bare_face": "each element's outermost atom lies at a depth of 0.0 Å for O, 0.2 Å for Sr and 1.9 Å for Ti", "hse06_gap_eV": 3.45, "r2scan_rvv10_gap_without_spin_orbit_coupling_eV": 2.35, "spin_orbit_coupling_included": true, "bare_ionisation_energy_eV": 4.75, "bare_electron_affinity_eV": 1.3}, "film": {"formula": "Cu2ZnGeTe4", "space_group": "I-4", "lattice_lengths_A": [5.994, 5.994, 11.93], "face": "(001)", "cells_in_the_ending": 2, "outer_planes_before_relaxing": "CuGe, Te₄ at 1.5 Å, Cu₂Zn₂ at 3.0 Å", "on_the_relaxed_bare_face": "each element's outermost atom lies at a depth of 0.0 Å for Ge, 0.8 Å for Te, 1.7 Å for Cu and 2.3 Å for Zn", "note": "The lattice lengths are the unstrained crystal's, and the bare levels the strained film's.", "hse06_gap_eV": 0.33, "r2scan_rvv10_gap_without_spin_orbit_coupling_eV": 0.04, "spin_orbit_coupling_included": true, "bare_ionisation_energy_eV": 4.86, "bare_electron_affinity_eV": 4.54}, "fit": "2 cells of Cu₂ZnGeTe₄(001) on 5 of Sr₃Ti₂O₇(001), with [110] along [2-10], in 75.9 Å² and 184 atoms; the film is strained by +2.8% and +2.8% in the plane and −3.4% along its normal", "values": {"valence_offset_eV": 1.88, "conduction_offset_eV": -1.24, "work_of_separation_J_per_m2": 0.82, "shortest_distance_across_A": 1.78, "interface_dipole_eV": 1.99, "alignment": "straddling (type I), with the lower conduction edge in Cu₂ZnGeTe₄ and the higher valence edge in Cu₂ZnGeTe₄"}, "standard_errors": {}, "definitions": {"valence_offset_eV": "The film's valence edge less the substrate's.", "conduction_offset_eV": "The film's conduction edge less the substrate's.", "work_of_separation_J_per_m2": "The energy to part the interface into two relaxed slabs, with the film still strained.", "shortest_distance_across_A": "The shortest distance between an atom of the substrate and one of the film.", "interface_dipole_eV": "How far joining raises the film's levels against the substrate's, from where a common vacuum level puts them."}, "search": ["the learned potential PET-MAD, with D3's dispersion, relaxed 32 placings, and has a work of separation of 0.94 J/m² for this one, against its own bare slabs", "Sr₃Ti₂O₇ ends, before relaxing and in one cell of its face, in SrO, TiO₂ at 2.0 Å", "Cu₂ZnGeTe₄(001) is made neutral by a partly filled outer plane, and ends, before relaxing and in 2 cells of its face, in CuGe, Te₄ at 1.5 Å, Cu₂Zn₂ at 3.0 Å"], "other_endings": [], "bonding": "shortest distance across 1.78 Å (Ge–O, the film's atom first); contacts within 1.17 times their covalent radii and 0.7 Å of both atoms' shortest: Ge–O 1.3 per nm² at 1.78 Å, Te–Sr 5.3 per nm² at 3.41–3.70 Å, Cu–Sr 1.3 per nm² at 3.56 Å", "structure": {"cell_A": [[3.896, 7.792, 0.0], [-7.792, 3.896, 0.0], [0.0, 0.0, 56.0]], "symbols": "O Sr Ti O O Sr O O O Ti Sr O O Sr Ti O O Sr O O O Ti Sr O O Sr Ti O O Sr O O O Ti Sr O O Sr Ti O O Sr O O O Ti Sr O O Sr Ti O O Sr O O O Ti Sr O O Sr Ti O O Sr O O O Ti Sr O O Sr Ti O O Sr O O O Ti Sr O O Sr Ti O O Sr O O O Ti Sr O O Sr Ti O O Sr O O O Ti Sr O O Sr Ti O O Sr O O O Ti Sr O Cu Ge Te Te Te Te Cu Zn Cu Zn Te Te Te Te Cu Ge Cu Ge Te Te Te Te Cu Zn Cu Zn Te Te Te Te Cu Ge Cu Ge Te Te Te Te Cu Zn Cu Zn Te Te Te Te Cu Ge Cu Ge Te Te Te Te Cu Zn Cu Zn Te Te Te Te Cu Ge", "substrate_atoms": 120, "positions_from_the_learned_potential_A": [[-0.0, 7.79, 7.24], [-1.94, 5.85, 7.44], [-3.89, 3.9, 9.15], [-0.0, 5.84, 9.19], [-1.95, 7.79, 9.19], [-1.94, 5.85, 11.17], [-3.9, 3.89, 11.15], [-3.9, 5.84, 13.09], [-1.95, 3.9, 13.09], [-3.9, 3.9, 13.12], [-1.95, 5.84, 14.89], [-3.9, 3.9, 15.08], [-1.95, 5.84, 17.37], [-3.9, 3.9, 17.56], [-1.95, 5.84, 19.32], [-1.95, 7.79, 19.35], [-0.0, 5.84, 19.35], [-3.9, 3.89, 21.33], [-1.92, 5.85, 21.28], [-1.95, 3.89, 23.25], [-3.9, 5.84, 23.22], [-1.96, 5.84, 23.34], [-3.87, 3.91, 25.22], [-2.01, 5.87, 25.17], [-3.9, 3.89, 7.24], [-1.94, 9.74, 7.44], [-3.89, 7.79, 9.15], [-0.0, 9.74, 9.19], [-5.85, 3.89, 9.19], [-1.94, 9.74, 11.17], [-3.9, 7.79, 11.15], [-3.9, 9.74, 13.09], [-1.95, 7.79, 13.09], [-3.9, 7.79, 13.12], [-1.95, 9.74, 14.89], [-3.9, 7.79, 15.08], [-1.95, 9.74, 17.37], [-3.9, 7.79, 17.56], [-1.95, 9.74, 19.32], [-5.84, 3.9, 19.35], [-0.0, 9.74, 19.35], [-3.85, 7.75, 21.31], [-1.99, 9.73, 21.28], [-1.96, 7.8, 23.26], [-3.92, 9.74, 23.43], [-1.95, 9.76, 23.35], [-3.88, 7.72, 25.14], [-1.8, 9.82, 25.17], [-3.9, 7.79, 7.24], [-5.84, 5.85, 7.44], [-7.79, 3.9, 9.15], [-3.9, 5.84, 9.19], [1.95, 3.89, 9.19], [-5.84, 5.85, 11.17], [3.89, 7.79, 11.15], [0.0, 1.95, 13.09], [-5.84, 3.9, 13.09], [0.0, 0.0, 13.12], [-5.84, 5.84, 14.89], [-7.79, 3.9, 15.08], [-5.84, 5.84, 17.37], [0.0, 0.0, 17.56], [-5.84, 5.84, 19.32], [1.95, 3.9, 19.35], [-3.9, 5.84, 19.35], [-7.76, 3.94, 21.31], [-5.85, 5.89, 21.27], [-5.86, 3.9, 23.2], [-0.0, 1.95, 23.23], [-5.85, 5.83, 23.31], [-7.75, 3.91, 25.16], [-5.86, 5.82, 25.14], [3.89, 7.79, 7.24], [1.96, 5.85, 7.44], [0.01, 3.9, 9.15], [-3.9, 9.74, 9.19], [1.95, 7.79, 9.19], [1.95, 5.85, 11.17], [-0.0, 3.89, 11.15], [0.0, 5.84, 13.09], [-5.84, 7.79, 13.09], [0.0, 3.9, 13.12], [1.95, 5.84, 14.89], [0.0, 3.9, 15.08], [1.95, 5.84, 17.37], [0.0, 3.9, 17.56], [1.95, 5.84, 19.32], [1.95, 7.79, 19.35], [-3.9, 9.74, 19.35], [-0.05, 3.85, 21.31], [1.97, 5.83, 21.34], [1.96, 3.93, 23.35], [0.03, 5.84, 23.33], [1.94, 5.84, 23.18], [-0.07, 3.83, 25.09], [1.9, 5.91, 25.55], [-0.0, 3.89, 7.24], [-1.94, 1.95, 7.44], [0.01, 7.79, 9.15], [-0.0, 1.95, 9.19], [-1.95, 3.89, 9.19], [-1.94, 1.95, 11.17], [-0.0, 7.79, 11.15], [-3.9, 1.95, 13.09], [1.95, 7.79, 13.09], [0.0, 7.79, 13.12], [-1.95, 1.95, 14.89], [0.0, 7.79, 15.08], [-1.95, 1.95, 17.37], [0.0, 7.79, 17.56], [-1.95, 1.95, 19.32], [-1.95, 3.9, 19.35], [-0.0, 1.95, 19.35], [-0.05, 7.84, 21.31], [-1.93, 1.92, 21.27], [1.96, 7.75, 23.31], [0.01, 9.72, 23.18], [-1.97, 1.94, 23.32], [-0.02, 7.83, 25.08], [-1.95, 1.92, 25.16], [-2.5, 8.77, 47.72], [-5.22, 5.04, 48.76], [1.46, 5.3, 48.44], [-2.76, 6.31, 48.45], [-4.5, 2.45, 48.63], [2.92, 7.75, 48.44], [-0.69, 5.57, 47.0], [-4.7, 7.66, 47.02], [-6.5, 3.57, 47.09], [-2.57, 1.54, 46.98], [-3.61, 9.58, 45.45], [-5.55, 5.55, 45.59], [-1.68, 3.63, 45.62], [0.22, 7.43, 45.49], [2.19, 6.51, 44.06], [0.24, 2.62, 44.07], [-3.65, 4.57, 44.06], [-1.71, 8.46, 44.07], [-2.73, 6.5, 42.6], [1.28, 4.57, 42.6], [-0.78, 0.66, 42.6], [-4.57, 2.62, 42.6], [-4.62, 7.49, 41.18], [-0.73, 5.54, 41.19], [-2.67, 1.65, 41.18], [-6.57, 3.59, 41.19], [0.23, 7.55, 39.77], [-1.7, 3.54, 39.77], [-5.61, 5.6, 39.77], [-3.64, 9.39, 39.77], [-1.71, 8.46, 38.3], [-3.65, 4.57, 38.31], [0.24, 2.62, 38.3], [2.19, 6.52, 38.31], [1.16, 4.56, 36.84], [-2.62, 6.52, 36.84], [-4.68, 2.61, 36.84], [-0.67, 0.67, 36.84], [-0.72, 5.54, 35.42], [-4.62, 7.49, 35.43], [-6.57, 3.59, 35.42], [-2.67, 1.64, 35.43], [-3.66, 9.49, 34.01], [-5.59, 5.49, 34.01], [-1.71, 3.65, 34.01], [0.25, 7.44, 34.01], [2.19, 6.51, 32.54], [0.24, 2.62, 32.55], [-3.65, 4.57, 32.54], [-1.71, 8.46, 32.55], [-2.85, 6.54, 31.12], [1.2, 4.62, 31.1], [-0.76, 0.65, 31.12], [-4.54, 2.62, 31.09], [-4.73, 7.46, 29.61], [-0.89, 5.61, 29.66], [-2.55, 1.74, 29.67], [-6.54, 3.65, 29.65], [0.29, 7.58, 28.38], [-1.71, 3.64, 28.19], [-5.35, 5.4, 28.2], [-3.58, 9.41, 28.24], [0.86, 3.51, 28.23], [1.71, 5.56, 27.34]], "relaxed_positions_A": [[-0.0, 7.79, 7.24], [-1.94, 5.85, 7.44], [-3.89, 3.9, 9.15], [-0.0, 5.84, 9.19], [-1.95, 7.79, 9.19], [-1.94, 5.85, 11.17], [-3.9, 3.89, 11.15], [-3.9, 5.84, 13.09], [-1.95, 3.9, 13.09], [-3.9, 3.9, 13.12], [-1.95, 5.84, 14.89], [-3.9, 3.9, 15.08], [-1.95, 5.84, 17.37], [-3.9, 3.9, 17.56], [-1.95, 5.84, 19.32], [-1.95, 7.79, 19.35], [0.0, 5.84, 19.35], [-3.9, 3.89, 21.32], [-1.91, 5.85, 21.29], [-1.95, 3.89, 23.26], [-3.9, 5.84, 23.23], [-1.96, 5.84, 23.33], [-3.87, 3.9, 25.18], [-2.01, 5.88, 25.18], [-3.9, 3.89, 7.24], [-1.94, 9.74, 7.44], [-3.89, 7.79, 9.15], [-0.0, 9.74, 9.19], [-5.85, 3.89, 9.19], [-1.94, 9.74, 11.17], [-3.9, 7.79, 11.15], [-3.9, 9.74, 13.09], [-1.95, 7.79, 13.09], [-3.9, 7.79, 13.12], [-1.95, 9.74, 14.89], [-3.9, 7.79, 15.08], [-1.95, 9.74, 17.37], [-3.9, 7.79, 17.56], [-1.95, 9.74, 19.32], [-5.84, 3.9, 19.35], [0.0, 9.74, 19.35], [-3.85, 7.74, 21.3], [-2.01, 9.74, 21.3], [-1.97, 7.8, 23.26], [-3.94, 9.74, 23.47], [-1.95, 9.75, 23.35], [-3.87, 7.72, 25.12], [-1.81, 9.8, 25.19], [-3.9, 7.79, 7.24], [-5.84, 5.85, 7.44], [-7.79, 3.9, 9.15], [-3.9, 5.84, 9.19], [1.95, 3.89, 9.19], [-5.84, 5.85, 11.17], [3.89, 7.79, 11.15], [0.0, 1.95, 13.09], [-5.84, 3.9, 13.09], [0.0, 0.0, 13.12], [-5.84, 5.84, 14.89], [-7.79, 3.9, 15.08], [-5.84, 5.84, 17.37], [0.0, 0.0, 17.56], [-5.84, 5.84, 19.32], [1.95, 3.9, 19.35], [-3.9, 5.84, 19.35], [-7.75, 3.94, 21.3], [-5.85, 5.89, 21.28], [-5.87, 3.9, 23.22], [-0.01, 1.95, 23.24], [-5.84, 5.84, 23.31], [-7.74, 3.95, 25.13], [-5.88, 5.83, 25.16], [3.89, 7.79, 7.24], [1.96, 5.85, 7.44], [0.01, 3.9, 9.15], [-3.9, 9.74, 9.19], [1.95, 7.79, 9.19], [1.95, 5.85, 11.17], [-0.0, 3.89, 11.15], [0.0, 5.84, 13.09], [-5.84, 7.79, 13.09], [0.0, 3.9, 13.12], [1.95, 5.84, 14.89], [0.0, 3.9, 15.08], [1.95, 5.84, 17.37], [0.0, 3.9, 17.56], [1.95, 5.84, 19.32], [1.95, 7.79, 19.35], [-3.9, 9.74, 19.35], [-0.05, 3.85, 21.3], [1.98, 5.85, 21.34], [1.95, 3.94, 23.35], [0.03, 5.84, 23.35], [1.95, 5.84, 23.15], [-0.04, 3.85, 25.08], [1.81, 5.77, 25.71], [-0.0, 3.89, 7.24], [-1.94, 1.95, 7.44], [0.01, 7.79, 9.15], [-0.0, 1.95, 9.19], [-1.95, 3.89, 9.19], [-1.94, 1.95, 11.17], [-0.0, 7.79, 11.15], [-3.9, 1.95, 13.09], [1.95, 7.79, 13.09], [0.0, 7.79, 13.12], [-1.95, 1.95, 14.89], [0.0, 7.79, 15.08], [-1.95, 1.95, 17.37], [0.0, 7.79, 17.56], [-1.95, 1.95, 19.32], [-1.95, 3.9, 19.35], [0.0, 1.95, 19.35], [-0.06, 7.84, 21.31], [-1.94, 1.91, 21.29], [1.95, 7.74, 23.39], [0.0, 9.73, 23.2], [-1.96, 1.94, 23.33], [-0.05, 7.83, 25.09], [-1.96, 1.95, 25.19], [-2.38, 8.78, 47.87], [-5.1, 5.05, 48.92], [1.58, 5.31, 48.6], [-2.64, 6.32, 48.61], [-4.38, 2.46, 48.79], [3.04, 7.76, 48.59], [-0.57, 5.58, 47.16], [-4.59, 7.67, 47.18], [-6.38, 3.58, 47.25], [-2.45, 1.55, 47.14], [-3.49, 9.59, 45.61], [-5.44, 5.56, 45.75], [-1.56, 3.64, 45.77], [0.34, 7.44, 45.65], [2.31, 6.52, 44.22], [0.36, 2.63, 44.22], [-3.54, 4.58, 44.22], [-1.59, 8.47, 44.22], [-2.62, 6.51, 42.76], [1.39, 4.58, 42.76], [-0.67, 0.67, 42.76], [-4.45, 2.63, 42.76], [-4.5, 7.5, 41.34], [-0.61, 5.55, 41.34], [-2.56, 1.66, 41.34], [-6.45, 3.6, 41.34], [0.35, 7.56, 39.93], [-1.58, 3.55, 39.92], [-5.49, 5.61, 39.93], [-3.53, 9.4, 39.92], [-1.59, 8.47, 38.46], [-3.54, 4.58, 38.46], [0.36, 2.63, 38.46], [2.31, 6.53, 38.46], [1.28, 4.57, 37.0], [-2.5, 6.53, 37.0], [-4.56, 2.62, 37.0], [-0.55, 0.68, 37.0], [-0.61, 5.55, 35.58], [-4.51, 7.5, 35.58], [-6.45, 3.6, 35.58], [-2.56, 1.65, 35.58], [-3.54, 9.5, 34.17], [-5.48, 5.5, 34.16], [-1.6, 3.66, 34.17], [0.37, 7.45, 34.16], [2.31, 6.52, 32.7], [0.36, 2.63, 32.7], [-3.54, 4.58, 32.7], [-1.59, 8.47, 32.7], [-2.75, 6.55, 31.27], [1.34, 4.62, 31.24], [-0.67, 0.67, 31.27], [-4.41, 2.62, 31.21], [-4.57, 7.48, 29.7], [-0.75, 5.69, 29.82], [-2.34, 1.86, 29.74], [-6.45, 3.67, 29.84], [0.38, 7.68, 28.47], [-1.43, 3.73, 28.25], [-5.17, 5.33, 28.33], [-3.5, 9.43, 28.3], [1.13, 3.5, 28.42], [1.77, 5.66, 27.49]], "largest_force_eV_per_A": 0.036}, "notes_on_the_results": {"warnings": ["The slab of Cu₂ZnGeTe₄ carries a field, by which its levels are put 0.13 eV higher at the interface than in its middle. The values are less sure for that.", "Cu₂ZnGeTe₄'s bare levels, and so the dipole, are those of its partly filled plane, and may be far from a real surface's. So may the line-up, where the crystals hardly bond.", "Spin–orbit coupling may close or invert Cu₂ZnGeTe₄'s gap, so its edges may be out by a few tenths of an eV.", "r²SCAN all but closes Cu₂ZnGeTe₄'s gap, so its edges are less sure.", "The joined cell has next to no gap in r²SCAN, so the offsets depend on how the states there are filled.", "The joined cell has rearranged, moving an atom of Cu in Cu₂ZnGeTe₄ by 1.9 Å, and another search could end elsewhere.", "The crystals have begun to react or mix, and the values include that. These atoms have lost at least half of their shortest bonds to their own crystal, and are bonded to the other: 1 O of Sr₃Ti₂O₇ (from Ti to Ge).", "Alone, the slab of Cu₂ZnGeTe₄ has rearranged, moving an atom of Ge by 3.2 Å. Its bare levels are that slab's, and the work is measured against it.", "The joined cell is the search's own, and wasn't started again from the lower bare film, so it may not be the lowest. A lower one would have a higher work, and could have another line-up and dipole.", "The comparison with measurements had each search's own bare slabs and joined cell, so it doesn't test a work that is found this way.", "The comparison with measurements had no search of the whole zone, and took every spin–orbit shift from r²SCAN, so it doesn't test how the edges of Cu₂ZnGeTe₄ are found here."]}, "run_times": ["structure search with the learned potential PET-MAD and D3 (184 atoms): 499 s on 16 vCPUs (AMD EPYC).", "r²SCAN+rVV10 potentials and edges of a bulk crystal in our DFT code, 2 runs (8 to 12 atoms): 9 to 10 s each on 16 vCPUs (AMD EPYC).", "HSE06 band edges of a bulk crystal in our DFT code, 2 runs (8 to 12 atoms): 14 to 16 s each on 16 vCPUs (AMD EPYC).", "r²SCAN+rVV10 relaxation of a slab in our DFT code, 3 runs (64 to 184 atoms): 90 to 1,062 s each on 16 vCPUs (AMD EPYC, Intel Xeon).", "r²SCAN+rVV10 single point of a slab in our DFT code (184 atoms): 517 s on 60 vCPUs (Intel Xeon).", "r²SCAN+rVV10 single point of a slab in our DFT code, 2 runs (64 to 120 atoms): 101 to 137 s each on 16 vCPUs (AMD EPYC).", "r²SCAN+rVV10 relaxation of the film that starts from the table's slab in our DFT code (64 atoms): 243 s on 16 vCPUs (Intel Xeon).", "r²SCAN+rVV10 single point of the film that starts from the table's slab in our DFT code (64 atoms): 277 s on 16 vCPUs (Intel Xeon).", "HSE06 band edges of Sr₃Ti₂O₇, at listed points and over the zone, in our DFT code (12 atoms): 17 s on 16 vCPUs (AMD EPYC).", "HSE06 band edges of Cu₂ZnGeTe₄, at listed points and over the zone, in our DFT code (8 atoms): 28 s on 16 vCPUs (Intel Xeon).", "HSE06 band edges of Cu₂ZnGeTe₄ over the zone, without and with spin–orbit coupling, each started from r²SCAN, in our DFT code (8 atoms): 284 s on 16 vCPUs (Intel Xeon)."]}